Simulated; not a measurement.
{"material": "A monolayer of GeSe, of SnS's type, with 180° walls", "series": ["180° walls in a monolayer of GeSe: the strain along x (with y held) changes", "180° walls in monolayers of SnS's type, with X and Se: the element X changes", "180° walls in monolayers of SnS's type, with Ge and X: the element X changes", "180° walls in monolayers of SnS's type, with Ge and Se above, X and Se below: the element X changes", "180° walls in monolayers of SnS's type, with Ge and X above, Ge and Se below: the element X changes", "180° walls in monolayers of SnS's type, with Ge and Se above, Ge and X below: the element X changes"], "method": "Plane-wave PAW DFT in VASP, with static nuclei and no spin or spin–orbit coupling, for a free-standing layer. The layer's type of structure is assumed, and it may never have been made in that form. Stripes of the two polarities, with two uncharged walls along the first lattice vector, are relaxed in r²SCAN+rVV10, PBEsol and LDA, each on its own uniform layer's lattice, at 600 eV and 8×1 k-points in the wider cell. The starts aren't shaken, so a wall may be at a minimum or at the top of its barrier to motion, and no reconstruction was searched for. The FFT grids are set by hand, so that compared runs share them, and VASP warns wherever one is under its accurate size.", "definitions": "The layer has two puckered planes, in a rectangular cell of 4 atoms. Its polar shift is the metals' along x (armchair), against the chalcogens that they face across the layer. A wall's energy is half the stripes' over the uniform layer's in the same cell, per length, and is negative if stripes are preferred. It's a lone wall's only where the stripes reach nearly the whole uniform shift. Its width is twice the uniform shift over the steepest gradient between rows, and so can't be much under their spacing.", "known_errors": ["These walls weren't checked against measurements. Their energy follows the depth of the polar well, which differs widely between the methods."], "doubts": ["Some of these results are doubtful; see the notes after them."], "walls that start on a row with an upper metal, in a period of 6 cells": {"the_stripes_vanish_in": ["PBEsol", "LDA"], "energy_of_a_wall_meV_per_A": {"r²SCAN+rVV10": 178.65}, "share_of_the_uniform_shift_that_the_stripes_reach": {"r²SCAN+rVV10": 1.05}, "r²SCAN+rVV10": {"distance_between_walls_A": 11.3, "polar_shift_of_each_row_A": [0.0, 0.501, 0.604, 0.567, 0.604, 0.501, 0.0, -0.501, -0.604, -0.567, -0.604, -0.501], "polar_shift_with_no_walls_A": 0.577}}, "walls that start on a row with an upper metal, in a period of 10 cells": {"energy_of_a_wall_meV_per_A": {"r²SCAN+rVV10": 177.6, "PBEsol": 31.0, "LDA": 29.51}, "width_A": {"r²SCAN+rVV10": 4.4}, "share_of_the_uniform_shift_that_the_stripes_reach": {"r²SCAN+rVV10": 1.06, "PBEsol": 0.85, "LDA": 0.8}, "r²SCAN+rVV10": {"distance_between_walls_A": 18.9, "polar_shift_of_each_row_A": [0.0, 0.506, 0.611, 0.571, 0.569, 0.574, 0.569, 0.571, 0.611, 0.506, 0.0, -0.506, -0.611, -0.571, -0.569, -0.574, -0.569, -0.571, -0.611, -0.506], "polar_shift_with_no_walls_A": 0.577}}, "walls that start between two rows, in a period of 6 cells": {"the_stripes_vanish_in": ["PBEsol", "LDA"], "energy_of_a_wall_meV_per_A": {"r²SCAN+rVV10": 163.11}, "share_of_the_uniform_shift_that_the_stripes_reach": {"r²SCAN+rVV10": 1.01}, "r²SCAN+rVV10": {"distance_between_walls_A": 11.3, "polar_shift_of_each_row_A": [-0.34, 0.34, 0.484, 0.583, 0.583, 0.484, 0.34, -0.34, -0.484, -0.583, -0.583, -0.484], "polar_shift_with_no_walls_A": 0.577}}, "walls that start between two rows, in a period of 10 cells": {"energy_of_a_wall_meV_per_A": {"r²SCAN+rVV10": 160.98, "PBEsol": 31.0, "LDA": 29.51}, "width_A": {"r²SCAN+rVV10": 3.7}, "share_of_the_uniform_shift_that_the_stripes_reach": {"r²SCAN+rVV10": 1.03, "PBEsol": 0.85, "LDA": 0.79}, "r²SCAN+rVV10": {"distance_between_walls_A": 18.9, "polar_shift_of_each_row_A": [-0.344, 0.344, 0.493, 0.593, 0.562, 0.571, 0.571, 0.562, 0.593, 0.493, 0.344, -0.344, -0.493, -0.593, -0.562, -0.571, -0.571, -0.562, -0.593, -0.493], "polar_shift_with_no_walls_A": 0.577}}, "lower_wall_in_the_wider_stripes": {"r²SCAN+rVV10": "between two rows", "PBEsol": "too close to tell", "LDA": "too close to tell"}, "methods_agree_on_its_energy's_sign": "yes", "r²SCAN+rVV10_structure_of_the_wider_stripes_with_walls_between_two_rows": {"cell_A": [[4.6158, 0.0, 0.0], [0.0, 37.7233, 0.0], [0.0, 0.0, 17.0]], "fractional_positions": {"Ge": "0.9166 0.9954 0.5663; 0.6743 0.0546 0.4337; 0.1935 0.1007 0.5741; 0.7135 0.1519 0.4243; 0.2151 0.2008 0.5756; 0.7166 0.2505 0.4239; 0.2166 0.2995 0.5761; 0.7151 0.3492 0.4244; 0.2135 0.3981 0.5757; 0.6935 0.4493 0.4259; 0.1743 0.4954 0.5663; 0.4166 0.5546 0.4337; 0.8974 0.6007 0.5741; 0.3774 0.6519 0.4243; 0.8758 0.7008 0.5756; 0.3743 0.7505 0.4239; 0.8743 0.7995 0.5761; 0.3758 0.8492 0.4244; 0.8774 0.8981 0.5757; 0.3974 0.9493 0.4259", "Se": "0.5998 0.0526 0.5781; 0.9911 0.9974 0.4219; 0.5849 0.1507 0.5681; 0.0867 0.1011 0.4292; 0.5930 0.2501 0.5687; 0.0934 0.2009 0.4306; 0.5934 0.3491 0.5694; 0.0930 0.2999 0.4313; 0.5867 0.4489 0.5708; 0.0849 0.3993 0.4319; 0.4911 0.5526 0.5781; 0.0998 0.4974 0.4219; 0.5060 0.6507 0.5681; 0.0042 0.6011 0.4292; 0.4979 0.7501 0.5687; 0.9975 0.7009 0.4306; 0.4975 0.8491 0.5694; 0.9979 0.7999 0.4313; 0.5042 0.9489 0.5708; 0.0060 0.8993 0.4319"}}, "notes_on_the_results": {"doubts": ["In PBEsol and LDA even the wider stripes stay under 90% of the uniform shift, so the walls overlap. Their energy then isn't a lone wall's, and no width is given."]}, "run_times": ["r²SCAN+rVV10 relaxation in VASP, 14 runs (4 to 40 atoms): 682 to 9,591 s each on 32 vCPUs (AMD EPYC, Intel Xeon).", "r²SCAN+rVV10 relaxation in VASP, 2 runs (4 atoms): 215 to 492 s each on 16 vCPUs (AMD EPYC, Intel Xeon).", "PBEsol relaxation in VASP, 2 runs (4 atoms): 151 to 417 s each on 8 vCPUs (AMD EPYC).", "PBEsol relaxation in VASP (4 atoms): 745 s on 16 vCPUs (AMD EPYC).", "PBEsol relaxation in VASP, 9 runs (24 to 40 atoms): 389 to 3,696 s each on 32 vCPUs (AMD EPYC, Intel Xeon).", "LDA relaxation in VASP, 2 runs (4 atoms): 132 to 392 s each on 8 vCPUs (AMD EPYC).", "LDA relaxation in VASP (4 atoms): 381 s on 16 vCPUs (AMD EPYC).", "LDA relaxation in VASP, 10 runs (24 to 40 atoms): 487 to 3,384 s each on 32 vCPUs (AMD EPYC, Intel Xeon)."]}